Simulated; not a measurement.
{"formula": "Y5AlSn2", "space_group": "I4/mcm", "property": "orbital make-up of the electronic states", "method": {"name": "r²SCAN, with Löwdin's projections of the states", "program": "our DFT code", "known_error": "In our tests on 61 crystals, our DFT code and VASP agreed within 0.05 eV on a centre and 1 point on a share nine times in ten, but another choice of orbitals often changes a share by 10 to 60% of itself, and typically moves a centre by 0.1 eV, or by 0.3 for an early metal's d and 0.7 for a metal's p."}, "notes": ["Our DFT code projects the states on free atoms' orbitals, made orthogonal by Löwdin's method, and our own script averages over energy, so counts and shares are approximate.", "The values leave out spin–orbit coupling."], "caution": "The crystal's structure or ground state is in some doubt; see the notes after the results.", "values": {"filled_shells": null, "shares_at_the_fermi_level_percent": null}, "structure": {"cell": {"a": 8.053, "c": 14.057}, "sites": [["Y", "4c", 0, 0, 0], ["Y", "16l", 0.1631, 0.6631, 0.1488], ["Al", "4a", 0, 0, 0.25], ["Sn", "8h", 0.3616, 0.8616, 0]], "relaxed_in": "r²SCAN", "starting_structure": "a guess, made by putting other elements into a known structure and scaling its cell"}, "ground_state": {"method": "r²SCAN", "program": "our DFT code", "energy_above_hull_meV_per_atom": 97, "magnetic_order": "ferromagnetic", "kind_of_order_is_decided_in_this_method": false}, "notes_on_the_results": {"notes": ["A run for this analysis departs from the ground state's: a moment differs by 0.19 μB. So one of the two isn't converged, or they are in different states. For that reason its figures, which follow, don't count as the crystal's values. Filled states per atom, of the shells that this analysis covers, with their centre, and in brackets their mean energies around the 10% and the 90% mark: Y 4d, 2.0 electrons at −1.57 eV (−4.92 to −0.26); Al 3p, 2.8 electrons at −1.34 eV (−2.98 to −0.53); Sn 5s, 1.3 electrons at −7.65 eV (−8.67 to −5.27); Sn 5p, 3.1 electrons at −2.30 eV (−4.02 to −0.84). Energies are from the Fermi level, and states are counted down to −17 eV. A shell may have gaps between its marks, and a little weight in a distant band can pull either one far out. The d shell of Y is wide enough to take in part of its neighbours' states, so its count can be too high.", "A run for this analysis departs from the ground state's: a moment differs by 0.19 μB. So one of the two isn't converged, or they are in different states. For that reason its figures, which follow, don't count as the crystal's values. States at the Fermi level, per eV and per atom of each element: Y 4d 0.780, Al 3p 0.207, Sn 5s 0.020 and Sn 5p 0.182. So the states there are 78% Y 4d, 4% Al 3p, 1% Sn 5s, 7% Sn 5p and 10% in other orbitals. The d shell of Y is wide enough to take in part of its neighbours' states, so its share can be too high. All the states, of both spins, per eV and atom: 0.626 at the Fermi level. Below it they average 0.686 over 0.3 eV and 0.773 over 1.5 eV, and above it 1.036 and 0.844. Within 1.5 eV of the Fermi level, and averaged over about 0.1 eV, that density is highest (1.44) at +0.30 eV, and stays above half of that from +0.08 to +0.97 eV. It is lowest (0.26) at +1.45 eV.", "The remaining notes are on the crystal's structure and ground state.", "The magnetic order is undecided, since a rougher run with opposed spins, which are slight within the atomic spheres, ended near or below parallel spins and wasn't followed up. DFT often gives a metal weak moments that the real one lacks, so this one's may not be real."]}, "run_times": {"this_property": ["Our DFT code, r²SCAN single point with density of states, 4 runs (16 atoms, 10×10×10 k-mesh for the density of states, spin-polarised): from 2.1 min (5×5×5 k-mesh) to 4.4 min (8×8×8 k-mesh) on 16 vCPUs (Intel Xeon), summing to 13 min."]}}